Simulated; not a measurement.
{"property": "segregation of a dopant, solute or vacancy to a planar fault", "host": "Al3Sc", "host_structure": "L1₂", "fault": "superlattice intrinsic stacking fault on (1 1 1), with a shift of 1/3[-1 -1 2]", "guest": "Fe on a site of Al", "series": ["Guests on sites of Al at the superlattice intrinsic stacking fault on (1 1 1), with a shift of 1/3[-1 -1 2] in L1₂ Al3Sc"], "definition": "A segregation energy is that of the cell with the guest at a site, less that with it at the reference, 10.6 Å from the fault's middle. A negative one means that the fault binds the guest.", "method": "r²SCAN, with plane waves and PAW, in a fixed periodic cell of 120 sites, in which the faults lie 24 Å apart and the guest 10.0 Å from its images. The learned potential PET-MAD, which knows no charge, relaxed 15 starts, with the guest or its neighbours pushed off each site. r²SCAN relaxed every atom, from each ideal site, keeping each start's symmetry. The plane waves faded out smoothly about a cutoff of 510 eV, with Gaussian smearing of 0.2 eV, and energies are taken to zero width. It was relaxed on 3×3×1 k-points, and its energy is on 7×7×2. The DFT code's search for lower electronic states ran on each final structure, on the coarser mesh, and included magnetic ones. PBEsol and RPBE repeated the main sites as single points on r²SCAN's structures, at 390 and 390 eV. The structures were scaled by 0.996 for PBEsol and 1.013 for RPBE, which brings the pure host to that functional's own volume. There is no spin–orbit coupling, and no vibration or temperature. Neighbours are listed out to 3.53 Å, or to 1.22 times the nearest one's distance if that is more.", "known_errors": "These segregation energies haven't been checked against measurements. Wider or longer cells, or denser k-meshes, moved the energies of ten substitutional solutes in nonmagnetic elemental metals by 0.005 eV (5%) on average, and at most by 0.02. Larger cells weren't tried in compounds. A search with three times the starts and no symmetry changed one of 13 cases drawn at random, none of them an interstitial, by over 0.01 eV. That was Ni in TiN, by 0.06, which can leave its site in several directions. A metal's expansion is an estimate, corrected by the finer mesh's stress and a guessed stiffness, and can differ by 0.05 Å from its relaxed structure's.", "segregation_energy_on_the_site_nearest_the_fault's_middle_eV": {"r2SCAN": -0.171, "PBEsol": -0.217, "RPBE": -0.168}, "agreement": "The methods agree on the sign. They span 0.049, or 26% of their mean size.", "sites": [{"height_ang": 1.16, "segregation_energy_eV": {"r2SCAN": -0.171, "PBEsol": -0.217, "RPBE": -0.168}, "r2SCAN": {"without_the_guest": {"neighbours_ang": "2 Al at 2.744, 2 Al at 2.832, 2 Al at 2.854, 2 Sc at 2.891, 1 Sc at 2.910, 1 Sc at 2.919, 2 Al at 3.036", "bader_charge_e": -0.47}, "neighbours_ang": "2 Al at 2.724, 2 Al at 2.784, 2 Al at 2.796, 2 Al at 2.853, 1 Sc at 2.858, 1 Sc at 2.887, 2 Sc at 2.922", "move_off_the_site_ang": 0.11, "moment_muB": 2.42, "segregation_on_the_coarser_mesh_eV": -0.169}}, {"height_ang": 3.5, "segregation_energy_eV": {"r2SCAN": -0.07, "PBEsol": -0.06, "RPBE": -0.052}, "r2SCAN": {"without_the_guest": {"neighbours_ang": "2 Al at 2.854, 2 Al at 2.877, 1 Sc at 2.881, 2 Al at 2.886, 3 Sc at 2.890, 2 Al at 2.903", "bader_charge_e": -0.37}, "neighbours_ang": "2 Al at 2.763, 2 Al at 2.790, 2 Al at 2.806, 2 Al at 2.812, 1 Sc at 2.896, 3 Sc at 2.918", "move_off_the_site_ang": 0.02, "bader_charge_e": -0.7, "moment_muB": 2.51, "segregation_on_the_coarser_mesh_eV": -0.082}}, {"height_ang": 5.86, "segregation_energy_eV": {"r2SCAN": -0.013}, "r2SCAN": {"without_the_guest": {"neighbours_ang": "6 Al at 2.888, 4 Sc at 2.892, 2 Al at 2.891", "bader_charge_e": -0.43}, "neighbours_ang": "5 Al at 2.794, 2 Al at 2.799, 1 Al at 2.802, 3 Sc at 2.914, 1 Sc at 2.917", "move_off_the_site_ang": 0.0, "bader_charge_e": -0.72, "moment_muB": 2.49, "segregation_on_the_coarser_mesh_eV": -0.027}}, {"height_ang": 8.22, "segregation_energy_eV": {"r2SCAN": -0.015}, "r2SCAN": {"without_the_guest": {"neighbours_ang": "8 Al at 2.890, 3 Sc at 2.891, 1 Sc at 2.902", "bader_charge_e": -0.42}, "neighbours_ang": "8 Al at 2.799, 1 Sc at 2.909, 3 Sc at 2.920", "move_off_the_site_ang": 0.0, "bader_charge_e": -0.7, "moment_muB": 2.51, "segregation_on_the_coarser_mesh_eV": -0.022}}, {"height_ang": 10.58, "role": "the reference", "stands_at_eV": 0.0, "r2SCAN": {"without_the_guest": {"neighbours_ang": "8 Al at 2.891, 4 Sc at 2.890", "bader_charge_e": -0.42}, "neighbours_ang": "6 Al at 2.798, 2 Al at 2.801, 1 Sc at 2.908, 2 Sc at 2.914, 1 Sc at 2.919", "move_off_the_site_ang": 0.0, "bader_charge_e": -0.71, "moment_muB": 2.51}}], "change_in_the_fault's_energy_for_each_percent_of_those_sites_mJ_per_m2": {"about": "It's an estimate for dilute guests spread at random, with no segregation. One part sums the energies on the 6 atomic planes of Al nearest the fault, and is uncertain by about 1.5, from the reference alone. The other is from the fault's own stress, as each per cent changes the lattice by −0.045%, taken as alike along all axes.", "r2SCAN": -6.8, "its_parts": {"from_the_sites": -8.5, "from_the_lattice": 1.7}}, "relaxation_volume_at_the_reference_from_the_cell's_pressure_r2SCAN_ang3": -3.0, "clean_fault_r2SCAN": {"energy_mJ_per_m2": 224, "expansion_along_the_normal_ang": -0.08, "volume_for_each_site_ang3": 17.03}, "perfect_crystal_r2SCAN": {"space_group": "Pm-3m (221)", "unstrained_cell_to_which_the_indices_refer": {"a_ang": 4.087, "b_ang": 4.087, "c_ang": 4.087, "alpha": 90.0, "beta": 90.0, "gamma": 90.0}, "bulk_modulus_at_fixed_shape_and_sites_GPa": 94}, "structures_r2SCAN": {"about": "The atoms are those nearest the guest, in Å from it, with z along the fault's normal.", "cell_ang": [[8.669, -5.005, 0.0], [0.0, 10.01, 0.0], [-2.89, -1.668, 23.551]], "at_a_height_of_1.16_ang": ["Fe 0.000 0.000 0.000", "Al -2.722 0.051 0.003", "Al -1.405 2.333 0.004", "Al -0.075 1.604 -2.275", "Al -1.426 -0.734 -2.275", "Al -0.026 1.627 2.272", "Al -1.424 -0.793 2.274", "Al 2.851 0.044 0.007", "Al 1.388 -2.493 0.008", "Sc 1.426 -0.822 -2.336", "Sc 1.431 -0.829 2.366", "Sc 1.437 2.543 -0.020", "Sc -1.485 -2.517 -0.021", "Al -2.841 1.641 -2.340", "Al 2.859 1.687 2.348", "Al -0.034 -3.323 2.347", "Al 0.051 -3.368 -2.340", "Al 2.943 1.641 -2.339", "Al -2.914 1.681 2.349", "Al -0.024 0.018 -4.669", "Al 4.304 2.417 0.009", "Al 0.058 -4.937 0.008", "Al 4.308 -0.742 -2.329", "Al 2.799 -3.358 -2.328", "Al 2.873 -3.319 2.336", "Al 1.418 0.857 4.697", "Al -0.033 -1.657 4.697", "Sc -1.468 4.176 -2.289", "Sc -1.466 0.847 4.689", "Al -2.903 -3.316 2.348"], "at_the_reference": ["Fe 0.000 0.000 0.000", "Al 0.015 -1.617 -2.281", "Al -2.797 0.009 0.012", "Al -0.015 1.619 2.282", "Al 2.798 -0.006 -0.008", "Al 1.406 -2.420 -0.008", "Al 1.410 0.798 -2.284", "Al -1.409 -0.797 2.286", "Al -1.406 2.423 0.010", "Sc -1.453 0.841 -2.375", "Sc 1.453 -0.839 2.382", "Sc -1.458 -2.525 0.001", "Sc 1.460 2.528 -0.001", "Al -2.886 -1.666 -2.354", "Al -0.003 -3.331 2.356", "Al 2.884 1.669 2.355", "Al 0.001 3.334 -2.354", "Al 2.900 -1.674 -2.365", "Al -2.902 1.677 2.366", "Al -1.439 -0.838 -4.710", "Al 0.007 1.665 -4.709", "Al 2.885 -3.334 2.352", "Al -2.884 3.336 -2.351", "Al -2.886 -3.327 2.363", "Al -0.009 -1.665 4.713", "Sc -1.447 0.838 4.712", "Al 2.888 3.329 -2.362", "Al 1.439 0.844 4.713", "Sc 1.450 -4.168 -2.352", "Sc 4.335 0.830 -2.352"]}, "run_times": ["r²SCAN relaxation of the perfect crystal, in the DFT code (4 atoms): 14 s on 8 vCPUs (AMD EPYC).", "a search of a boundary's structures on the learned potential PET-MAD (40 atoms): 38 s on 16 vCPUs (Intel Xeon).", "r²SCAN relaxation of a fault, with single points of it and of the perfect crystal, in the DFT code (40 atoms): 290 s on 16 vCPUs (AMD EPYC).", "a search of a guest's sites and forms on the learned potential PET-MAD (120 atoms): 35 s on 16 vCPUs (AMD EPYC).", "r²SCAN runs of the wide cell without a guest, in the DFT code, 2 runs (120 atoms): 80 to 127 s each on 16 vCPUs (AMD EPYC).", "r²SCAN relaxation and single point of a guest at one site, in the DFT code, 5 runs (120 atoms): 493 to 1,003 s each on 32 vCPUs (AMD EPYC).", "PBEsol search for the perfect crystal's volume, in the DFT code (4 atoms): 5 s on 8 vCPUs (AMD EPYC).", "PBEsol single points on r²SCAN's structures, in the DFT code, 3 runs (120 atoms): 385 to 1,404 s each on 16 vCPUs (AMD EPYC, Intel Xeon).", "RPBE search for the perfect crystal's volume, in the DFT code (4 atoms): 6 s on 8 vCPUs (AMD EPYC).", "RPBE single points on r²SCAN's structures, in the DFT code, 3 runs (120 atoms): 668 to 706 s each on 16 vCPUs (AMD EPYC, Intel Xeon)."]}